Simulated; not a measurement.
{"material": "P6/mmm HfB₂(10-11) on Pnma BaSi₂O₅(100)", "family": "metals on semiconductors and insulators", "design": {"substrate": "BaSi2O5", "film": "HfB2", "fit": 1}, "method": "One abrupt interface between two stoichiometric slabs in vacuum, at 0 K, with the film strained to the substrate. Indices are on the axes of each space group's standard setting. Each crystal was relaxed beforehand in r²SCAN+rVV10 in VASP. The learned potential PET-MAD ranked its faces and endings, and with D3 chose the arrangement, and but for magnetic metals and some other magnets set the film's thinning and inner displacements and each slab's far face, which DFT holds as they are. r²SCAN+rVV10 in our DFT code (PAW, 480 eV, dipole correction) relaxed up to 6 Å on each side of the interface, and the same atoms of each slab alone, for up to three pairs of endings. The values are those of the pair with the highest work of separation less the cost of its two cuts, which is the potential's less what the bare slabs gain in DFT. Band edges are those of the unstrained bulk crystals in HSE06, plus any spin–orbit shift from r²SCAN in VASP, lined up by the atoms' potentials in each slab's middle, and followed to the interface along any field there.", "check_against_measurements": {"summary": "The barriers were compared with published measurements on 249 pairs, whatever face was measured and with a pair's two barriers related by its measured gap, and were 0.45 eV off for electrons and 0.53 for holes (root mean square), with the largest misses on wide gaps. Their differences between two substrates under one metal beat predicting none, though for electrons only narrowly without the gaps of over 5 eV, but those between two metals on one substrate didn't: they were 0.44 eV off against 0.38, though 70% of those measured at 0.2 eV or more had the right sign. The works were compared with those of 62 pairs, mostly from liquid drops on ceramics or glass and then raised by 28% (the median by which the solid metals' calculated surface energies exceed their liquids' measured surface tensions), and were 0.76 J/m² too high on average, most of all on nitrides, SiC and diamond, and their differences were worse than predicting none (1.04 against 0.54 J/m²). The dipole is unchecked. Where two metals' barriers were calculated to differ by 0.65 eV or more, the measured difference was typically a third of that, so a ranking of metals is the calculation's, and may not hold in real contacts. The 25 electron barriers that were calculated at 0.6 eV or less, with 1.5 eV or more for holes, were 0.5 eV too low on average. About a fifth of the library was added after this comparison: most of its magnets, ordered alloys and semimetals, every crystal of over 24 atoms, and those with Pr, Nd or a noble gas. Eleven electron barriers with those metals, seven of them Cr's, were then 0.77 eV off, or 0.43 without Cr on BN, which was 2.2 eV too low. Three more were stopped unfinished.", "properties": {"electron barrier": {"bar": "missed, with an error in a change of substrate of 0.63 eV, against a bar of 0.40 and 1.31 for predicting no change", "least_change_taken_as_resolved": "0.65 eV"}, "hole barrier": {"bar": "missed, with an error in a change of substrate of 0.80 eV, against a bar of 0.40 and 1.71 for predicting no change", "least_change_taken_as_resolved": "0.8 eV"}}, "failed": {"a barrier's change between two metals on one substrate": "an error of 0.44 eV, against a bar of 0.40 and 0.38 for predicting no change", "work of separation": "an error in a change of 1.04 J/m², against a bar of 0.45 and 0.54 for predicting no change"}}, "known_limit": "Against measurements of liquid metals on crystals with a gap, this method's works of separation did worse than predicting no change. They are those of ideal, clean faces, and can be many times the measured ones, above all on diamond, SiC and nitrides.", "warnings": ["Only those faces of BaSi₂O₅ that have small cells were tried, so it may have one of lower energy.", "Nothing tests how far the two crystals would react in time, or whether this interface could be grown. Other faces, endings or oxygen contents can give very different values."], "caution": "Some of these results are doubtful; see the notes after them.", "substrate": {"formula": "BaSi2O5", "space_group": "Pnma", "lattice_lengths_A": [13.518, 7.658, 4.581], "face": "(100)", "cells_in_the_ending": 1, "outer_planes_before_relaxing": "Ba, O₂ at 0.6 Å, Si₂O at 1.8 Å, O₂ at 2.4 Å", "on_the_relaxed_bare_face": "each element's outermost atom lies at a depth of 0.0 Å for Ba, 0.3 Å for O and 1.6 Å for Si", "hse06_gap_eV": 6.68, "r2scan_rvv10_gap_without_spin_orbit_coupling_eV": 5.45, "spin_orbit_coupling_included": true, "bare_ionisation_energy_eV": 6.08, "bare_electron_affinity_eV": -0.6}, "film": {"formula": "HfB2", "space_group": "P6/mmm", "lattice_lengths_A": [3.133, 3.133, 3.475], "face": "(10-11)", "cells_in_the_ending": 1, "outer_planes_before_relaxing": "B, Hf at 0.4 Å, B at 0.7 Å, B at 2.1 Å", "on_the_relaxed_bare_face": "each element's outermost atom lies at a depth of 0.0 Å for B and 0.2 Å for Hf", "note": "The lattice lengths are the unstrained crystal's, and the bare levels the strained film's.", "bare_work_function_eV": 4.38}, "fit": "5 cells of HfB₂(10-11) on 2 of BaSi₂O₅(100), with [10-1-2] along [01-1], in 70.2 Å² and 186 atoms; the film is strained by +2.4% and −0.8% in the plane and +0.1% along its normal", "values": {"electron_barrier_eV": 1.72, "hole_barrier_eV": 4.96, "work_of_separation_J_per_m2": 0.51, "shortest_distance_across_A": 2.16, "interface_dipole_eV": 3.25}, "standard_errors": {}, "definitions": {"electron_barrier_eV": "The substrate's conduction edge less the Fermi level.", "hole_barrier_eV": "The Fermi level less the substrate's valence edge.", "work_of_separation_J_per_m2": "The energy to part the interface into two relaxed slabs, with the film still strained.", "shortest_distance_across_A": "The shortest distance between an atom of the substrate and one of the film.", "interface_dipole_eV": "How far joining raises the film's levels against the substrate's, from where a common vacuum level puts them."}, "search": ["the learned potential PET-MAD, with D3's dispersion, relaxed 32 placings, and has a work of separation of 0.89 J/m² for this one", "BaSi₂O₅ ends, before relaxing and in one cell of its face, in Ba, O₂ at 0.6 Å, Si₂O at 1.8 Å, O₂ at 2.4 Å", "HfB₂ ends, before relaxing and in one cell of its face, in B, Hf at 0.4 Å, B at 0.7 Å, B at 2.1 Å"], "other_endings": [], "bonding": "shortest distance across 2.16 Å (Hf–O, the film's atom first); contacts within 1.17 times their covalent radii and 0.7 Å of both atoms' shortest: Hf–O 2.9 per nm² at 2.16–2.30 Å, B–Ba 7.1 per nm² at 2.82–3.49 Å, Hf–Ba 1.4 per nm² at 2.91 Å", "structure": {"cell_A": [[4.581, 7.658, 0.0], [-4.581, 7.658, 0.0], [0.0, 0.0, 46.08]], "symbols": "Ba O O O Si Si O O O O Si Si O O O Ba Ba O O O Si Si O O O O Si Si O O O Ba Ba O O O Si Si O O O O Si Si O O O Ba Ba O O O Si Si O O O O Si Si O O O Ba Ba O O O Si Si O O O O Si Si O O O Ba Ba O O O Si Si O O O O Si Si O O O Ba B Hf B B Hf B B Hf B B Hf B B Hf B B Hf B B Hf B B Hf B B Hf B B Hf B B Hf B B Hf B B Hf B B Hf B B Hf B B Hf B B Hf B B Hf B B Hf B B Hf B B Hf B B Hf B B Hf B B Hf B B Hf B B Hf B B Hf B B Hf B B Hf B B Hf B", "substrate_atoms": 96, "positions_from_the_learned_potential_A": [[-1.32, 9.57, 7.05], [1.18, 3.42, 7.4], [-3.4, 8.07, 7.39], [0.2, 5.74, 8.37], [0.65, 7.28, 8.65], [0.65, 4.21, 8.65], [-0.7, 11.09, 9.18], [-0.7, 8.06, 9.18], [1.59, 4.27, 10.0], [1.59, 7.21, 10.0], [-1.66, 8.02, 10.5], [-1.66, 11.13, 10.5], [-2.1, 9.57, 10.78], [-1.08, 11.76, 11.82], [3.5, 7.38, 11.82], [1.0, 5.74, 12.39], [-1.0, 9.57, 13.57], [1.08, 3.55, 14.14], [-3.5, 7.94, 14.14], [2.15, 5.74, 15.16], [1.67, 7.29, 15.45], [1.67, 4.2, 15.45], [-1.59, 11.03, 15.95], [-1.59, 8.11, 15.95], [0.7, 4.28, 16.77], [0.7, 7.21, 16.77], [-0.62, 8.03, 17.27], [-0.62, 11.11, 17.27], [-0.14, 9.57, 17.56], [-1.21, 11.76, 18.58], [3.37, 7.38, 18.58], [1.29, 5.74, 19.15], [-1.29, 9.57, 20.33], [0.83, 3.61, 20.82], [-3.23, 8.14, 21.55], [0.1, 5.89, 22.07], [0.89, 7.32, 22.27], [0.33, 4.26, 22.16], [-0.93, 11.41, 22.45], [-0.07, 8.37, 23.08], [1.27, 4.03, 23.44], [2.09, 6.96, 23.33], [-1.11, 8.37, 24.35], [-1.8, 11.27, 23.84], [-1.98, 9.7, 24.23], [-1.37, 12.2, 25.01], [2.83, 7.13, 25.86], [0.6, 5.68, 25.37], [3.26, 9.57, 7.05], [1.18, 11.08, 7.4], [1.18, 8.07, 7.39], [0.2, 13.4, 8.37], [-3.93, 7.28, 8.65], [0.65, 11.87, 8.65], [-0.7, 3.43, 9.18], [3.88, 8.06, 9.18], [1.59, 11.93, 10.0], [-2.99, 7.21, 10.0], [2.92, 8.02, 10.5], [-1.66, 3.47, 10.5], [2.48, 9.57, 10.78], [-1.08, 4.11, 11.82], [-1.08, 7.38, 11.82], [1.0, 13.4, 12.39], [-1.0, 1.91, 13.57], [1.08, 11.21, 14.14], [1.08, 7.94, 14.14], [-2.43, 5.74, 15.16], [-2.91, 7.29, 15.45], [1.67, 11.86, 15.45], [-1.59, 3.38, 15.95], [2.99, 8.11, 15.95], [0.7, 11.94, 16.77], [-3.88, 7.21, 16.77], [3.96, 8.03, 17.27], [-0.62, 3.46, 17.27], [-0.14, 1.91, 17.56], [-1.21, 4.11, 18.58], [-1.21, 7.38, 18.58], [-3.29, 5.74, 19.15], [3.29, 9.57, 20.33], [1.13, 11.06, 20.91], [1.3, 7.91, 20.88], [1.0, 13.3, 22.27], [-3.35, 7.18, 22.78], [0.67, 11.7, 22.26], [-1.06, 3.61, 22.75], [0.01, 15.07, 23.86], [1.25, 11.19, 23.73], [-2.12, 7.12, 23.92], [3.09, 7.69, 24.4], [-1.78, 3.19, 24.16], [2.86, 9.26, 24.26], [-1.39, 3.93, 25.52], [-0.4, 8.19, 25.77], [0.84, 13.12, 25.53], [1.46, 5.09, 39.03], [-0.78, 13.59, 38.78], [-2.06, 11.44, 38.56], [-2.66, 10.44, 37.03], [1.55, 5.21, 36.64], [-0.67, 13.77, 36.34], [-1.24, 12.8, 34.89], [-2.54, 10.64, 34.54], [1.67, 5.43, 34.2], [1.1, 4.46, 32.77], [-1.12, 13.04, 32.43], [-2.4, 10.87, 32.06], [2.51, 6.85, 30.61], [1.21, 4.68, 30.33], [-1.01, 13.25, 29.95], [-1.56, 12.27, 28.42], [2.71, 7.07, 27.97], [1.32, 4.81, 27.97], [-0.37, 11.22, 39.03], [-2.61, 4.4, 38.78], [0.68, 9.9, 38.56], [0.09, 8.91, 37.03], [-0.29, 11.34, 36.64], [-2.5, 4.58, 36.34], [1.5, 11.27, 34.89], [0.21, 9.11, 34.54], [-0.16, 11.56, 34.2], [-0.74, 10.59, 32.77], [1.64, 11.5, 32.43], [0.35, 9.34, 32.05], [0.68, 12.97, 30.69], [-0.6, 10.81, 30.31], [1.77, 11.69, 29.97], [1.18, 10.73, 28.38], [0.81, 13.17, 28.37], [-0.5, 10.99, 27.93], [-4.03, 8.15, 39.03], [-1.7, 8.99, 38.78], [-2.98, 6.84, 38.56], [1.01, 13.5, 37.03], [-3.95, 8.28, 36.64], [-1.58, 9.18, 36.34], [-2.16, 8.21, 34.89], [-3.45, 6.05, 34.54], [-3.83, 8.49, 34.2], [-4.4, 7.52, 32.77], [-2.02, 8.44, 32.41], [-3.32, 6.28, 32.09], [-2.97, 9.91, 30.62], [-4.27, 7.75, 30.33], [-1.87, 8.65, 29.91], [-2.47, 7.66, 28.43], [-2.85, 10.11, 28.18], [-4.13, 7.89, 27.94], [-1.28, 6.62, 39.03], [1.05, 7.46, 38.78], [-0.23, 5.31, 38.56], [-0.83, 4.31, 37.03], [-1.2, 6.75, 36.64], [1.16, 7.64, 36.34], [0.59, 6.68, 34.89], [-0.71, 4.52, 34.54], [-1.08, 6.96, 34.2], [-1.65, 5.99, 32.77], [0.72, 6.91, 32.41], [-0.57, 4.74, 32.07], [-0.22, 8.38, 30.59], [-1.52, 6.2, 30.33], [0.85, 7.13, 29.88], [0.27, 6.12, 28.43], [-0.11, 8.59, 27.87], [-1.46, 6.31, 27.95], [2.38, 9.69, 39.03], [0.14, 2.87, 38.78], [3.43, 8.37, 38.56], [2.84, 7.38, 37.03], [2.46, 9.81, 36.64], [0.25, 3.05, 36.34], [-0.33, 2.08, 34.89], [2.96, 7.58, 34.54], [2.59, 10.02, 34.2], [2.01, 9.05, 32.77], [-0.19, 2.31, 32.41], [3.09, 7.81, 32.06], [-1.14, 3.77, 30.61], [2.14, 9.27, 30.3], [-0.07, 2.52, 29.91], [-0.64, 1.54, 28.38], [-1.07, 3.96, 28.04], [2.24, 9.44, 27.94]], "relaxed_positions_A": [[-1.32, 9.57, 7.05], [1.18, 3.42, 7.4], [-3.4, 8.07, 7.39], [0.2, 5.74, 8.37], [0.65, 7.28, 8.65], [0.65, 4.21, 8.65], [-0.7, 11.09, 9.18], [-0.7, 8.06, 9.18], [1.59, 4.27, 10.0], [1.59, 7.21, 10.0], [-1.66, 8.02, 10.5], [-1.66, 11.13, 10.5], [-2.1, 9.57, 10.78], [-1.08, 11.76, 11.82], [3.5, 7.38, 11.82], [1.0, 5.74, 12.39], [-1.0, 9.57, 13.57], [1.08, 3.55, 14.14], [-3.5, 7.94, 14.14], [2.15, 5.74, 15.16], [1.67, 7.29, 15.45], [1.67, 4.2, 15.45], [-1.59, 11.03, 15.95], [-1.59, 8.11, 15.95], [0.7, 4.28, 16.77], [0.7, 7.21, 16.77], [-0.62, 8.03, 17.27], [-0.62, 11.11, 17.27], [-0.14, 9.57, 17.56], [-1.21, 11.76, 18.58], [3.37, 7.38, 18.58], [1.29, 5.74, 19.15], [-1.29, 9.57, 20.33], [0.88, 3.61, 20.74], [-3.28, 8.13, 21.4], [0.1, 5.88, 21.92], [0.87, 7.31, 22.2], [0.34, 4.25, 22.07], [-0.98, 11.47, 22.34], [-0.12, 8.37, 22.93], [1.25, 4.04, 23.38], [2.02, 6.95, 23.3], [-1.12, 8.36, 24.25], [-1.81, 11.29, 23.76], [-1.97, 9.72, 24.11], [-1.35, 12.21, 24.92], [2.88, 7.15, 25.8], [0.62, 5.66, 25.4], [3.26, 9.57, 7.05], [1.18, 11.08, 7.4], [1.18, 8.07, 7.39], [0.2, 13.4, 8.37], [-3.93, 7.28, 8.65], [0.65, 11.87, 8.65], [-0.7, 3.43, 9.18], [3.88, 8.06, 9.18], [1.59, 11.93, 10.0], [-2.99, 7.21, 10.0], [2.92, 8.02, 10.5], [-1.66, 3.47, 10.5], [2.48, 9.57, 10.78], [-1.08, 4.11, 11.82], [-1.08, 7.38, 11.82], [1.0, 13.4, 12.39], [-1.0, 1.91, 13.57], [1.08, 11.21, 14.14], [1.08, 7.94, 14.14], [-2.43, 5.74, 15.16], [-2.91, 7.29, 15.45], [1.67, 11.86, 15.45], [-1.59, 3.38, 15.95], [2.99, 8.11, 15.95], [0.7, 11.94, 16.77], [-3.88, 7.21, 16.77], [3.96, 8.03, 17.27], [-0.62, 3.46, 17.27], [-0.14, 1.91, 17.56], [-1.21, 4.11, 18.58], [-1.21, 7.38, 18.58], [-3.29, 5.74, 19.15], [3.29, 9.57, 20.33], [1.07, 11.05, 20.78], [1.34, 7.89, 20.81], [1.0, 13.31, 22.08], [-3.39, 7.18, 22.66], [0.64, 11.71, 22.15], [-1.07, 3.59, 22.56], [-0.04, 15.03, 23.7], [1.22, 11.17, 23.58], [-2.15, 7.13, 23.78], [3.07, 7.7, 24.32], [-1.8, 3.19, 24.0], [2.88, 9.27, 24.13], [-1.41, 4.03, 25.28], [-0.42, 8.14, 25.66], [0.85, 13.13, 25.48], [1.49, 5.11, 39.07], [-0.76, 13.6, 38.82], [-2.04, 11.45, 38.61], [-2.64, 10.46, 37.07], [1.57, 5.23, 36.68], [-0.65, 13.78, 36.38], [-1.22, 12.82, 34.94], [-2.52, 10.66, 34.59], [1.69, 5.44, 34.24], [1.12, 4.47, 32.81], [-1.09, 13.05, 32.46], [-2.38, 10.88, 32.1], [2.54, 6.87, 30.64], [1.24, 4.7, 30.34], [-0.97, 13.27, 29.97], [-1.54, 12.28, 28.49], [2.75, 7.11, 27.96], [1.33, 4.8, 27.99], [-0.35, 11.23, 39.07], [-2.59, 4.41, 38.82], [0.7, 9.92, 38.61], [0.11, 8.92, 37.07], [-0.26, 11.36, 36.68], [-2.48, 4.6, 36.38], [1.52, 11.29, 34.94], [0.23, 9.13, 34.59], [-0.14, 11.57, 34.24], [-0.72, 10.6, 32.81], [1.67, 11.51, 32.47], [0.37, 9.34, 32.1], [0.7, 12.98, 30.71], [-0.58, 10.83, 30.34], [1.79, 11.7, 29.98], [1.18, 10.73, 28.45], [0.85, 13.19, 28.38], [-0.5, 10.99, 27.94], [-4.01, 8.17, 39.07], [-1.68, 9.01, 38.82], [-2.96, 6.86, 38.61], [1.03, 13.52, 37.07], [-3.93, 8.29, 36.68], [-1.56, 9.19, 36.38], [-2.14, 8.22, 34.94], [-3.43, 6.06, 34.59], [-3.8, 8.51, 34.24], [-4.38, 7.54, 32.81], [-1.99, 8.46, 32.45], [-3.3, 6.29, 32.12], [-2.94, 9.92, 30.64], [-4.24, 7.76, 30.36], [-1.84, 8.67, 29.92], [-2.45, 7.67, 28.48], [-2.82, 10.14, 28.19], [-4.1, 7.89, 27.96], [-1.26, 6.64, 39.07], [1.07, 7.48, 38.82], [-0.21, 5.32, 38.61], [-0.81, 4.33, 37.07], [-1.18, 6.76, 36.68], [1.18, 7.66, 36.38], [0.61, 6.69, 34.94], [-0.69, 4.53, 34.59], [-1.06, 6.98, 34.24], [-1.63, 6.01, 32.81], [0.75, 6.92, 32.45], [-0.55, 4.75, 32.11], [-0.19, 8.39, 30.62], [-1.49, 6.23, 30.35], [0.88, 7.15, 29.89], [0.28, 6.13, 28.46], [-0.09, 8.6, 27.88], [-1.45, 6.31, 27.97], [2.4, 9.7, 39.07], [0.16, 2.88, 38.82], [3.45, 8.39, 38.61], [2.86, 7.39, 37.07], [2.48, 9.82, 36.68], [0.27, 3.06, 36.38], [-0.31, 2.1, 34.94], [2.98, 7.6, 34.59], [2.61, 10.04, 34.24], [2.03, 9.07, 32.81], [-0.16, 2.33, 32.45], [3.11, 7.81, 32.11], [-1.12, 3.79, 30.64], [2.17, 9.28, 30.33], [-0.04, 2.53, 29.93], [-0.63, 1.53, 28.46], [-1.04, 3.97, 28.13], [2.25, 9.44, 27.96]], "largest_force_eV_per_A": 0.064}, "notes_on_the_results": {"warnings": ["The joined cell has rearranged, moving an atom of O in BaSi₂O₅ by 1.4 Å, and another search could end elsewhere."]}, "run_times": ["structure search with the learned potential PET-MAD and D3 (186 atoms): 500 s on 16 vCPUs (Intel Xeon).", "r²SCAN+rVV10 potentials and edges of a bulk crystal in our DFT code (32 atoms): 9 s on 16 vCPUs (AMD EPYC).", "HSE06 band edges of a bulk crystal in our DFT code (32 atoms): 20 s on 60 vCPUs (Intel Xeon).", "r²SCAN+rVV10 relaxation of a slab in our DFT code (186 atoms): 4,097 s on 16 vCPUs (Intel Xeon).", "r²SCAN+rVV10 relaxation of a slab in our DFT code, 3 runs (90 to 186 atoms): 61 to 346 s each on 16 vCPUs (Intel Xeon).", "r²SCAN+rVV10 single point of a slab in our DFT code, 3 runs (90 to 186 atoms): 99 to 492 s each on 16 vCPUs (Intel Xeon)."]}